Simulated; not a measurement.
{"property": "local vibrational modes of a defect", "host": "zinc-blende GaAs", "formula": "GaAs", "defect": "Si on a site of As paired with Si on a site of As", "symbol": "Si_As–Si_As", "charge": "-1", "method": "Plane-wave PAW DFT in VASP 6.6.1, in the meta-GGA r²SCAN, was to relax the defect in a supercell, of 64 sites with a 2×2×2 k-mesh, and find its modes by finite displacements. The form and spin that it starts from were the lowest at this charge in HSE06, in a search of many sites, shapes and spins in our DFT code, on an earlier build, in which this charge is stable for some Fermi levels. That leaves out states whose carrier spreads into the host's bands. Such a search misses a lower form in about 4% of cases.", "no_result_in_r²SCAN_in_that_cell": "Its highest filled level and its lowest empty one nearly coincide. So it has no wavenumbers here, which doesn't show that the real defect lacks local modes.", "run_times": ["r²SCAN relaxation, force constants and local modes, in VASP, with no result: 1,395 s on 32 vCPUs (AMD EPYC)."]}